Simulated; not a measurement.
{"material": "Pm-3m YMg(110) on P4₁2₁2 MgAs₄(103)", "family": "metals on semiconductors and insulators", "design": {"substrate": "MgAs4", "film": "YMg", "fit": 1}, "method": "One abrupt interface between two stoichiometric slabs in vacuum, at 0 K, with the film strained to the substrate. Indices are on the axes of each space group's standard setting. Each crystal was relaxed beforehand in r²SCAN+rVV10 in VASP. The learned potential PET-MAD ranked its faces and endings, and with D3 chose the arrangement, and but for magnetic metals and some other magnets set the film's thinning and inner displacements and each slab's far face, which DFT holds as they are. r²SCAN+rVV10 in our DFT code (PAW, 480 eV, dipole correction) relaxed up to 6 Å on each side of the interface, and the same atoms of each slab alone, for up to three pairs of endings. The values are those of the pair with the highest work of separation less the cost of its two cuts, which is the potential's less what the bare slabs gain in DFT. Band edges are those of the unstrained bulk crystals in HSE06, plus any spin–orbit shift from r²SCAN in VASP, lined up by the atoms' potentials in each slab's middle, and followed to the interface along any field there.", "check_against_measurements": {"summary": "The barriers were compared with published measurements on 249 pairs, whatever face was measured and with a pair's two barriers related by its measured gap, and were 0.45 eV off for electrons and 0.53 for holes (root mean square), with the largest misses on wide gaps. Their differences between two substrates under one metal beat predicting none, though for electrons only narrowly without the gaps of over 5 eV, but those between two metals on one substrate didn't: they were 0.44 eV off against 0.38, though 70% of those measured at 0.2 eV or more had the right sign. The works were compared with those of 62 pairs, mostly from liquid drops on ceramics or glass and then raised by 28% (the median by which the solid metals' calculated surface energies exceed their liquids' measured surface tensions), and were 0.76 J/m² too high on average, most of all on nitrides, SiC and diamond, and their differences were worse than predicting none (1.04 against 0.54 J/m²). The dipole is unchecked. Where two metals' barriers were calculated to differ by 0.65 eV or more, the measured difference was typically a third of that, so a ranking of metals is the calculation's, and may not hold in real contacts. The 25 electron barriers that were calculated at 0.6 eV or less, with 1.5 eV or more for holes, were 0.5 eV too low on average. About a fifth of the library was added after this comparison: most of its magnets, ordered alloys and semimetals, every crystal of over 24 atoms, and those with Pr, Nd or a noble gas. Eleven electron barriers with those metals, seven of them Cr's, were then 0.77 eV off, or 0.43 without Cr on BN, which was 2.2 eV too low. Three more were stopped unfinished.", "properties": {"electron barrier": {"bar": "missed, with an error in a change of substrate of 0.63 eV, against a bar of 0.40 and 1.31 for predicting no change", "least_change_taken_as_resolved": "0.65 eV"}, "hole barrier": {"bar": "missed, with an error in a change of substrate of 0.80 eV, against a bar of 0.40 and 1.71 for predicting no change", "least_change_taken_as_resolved": "0.8 eV"}}, "failed": {"a barrier's change between two metals on one substrate": "an error of 0.44 eV, against a bar of 0.40 and 0.38 for predicting no change", "work of separation": "an error in a change of 1.04 J/m², against a bar of 0.45 and 0.54 for predicting no change"}}, "known_limit": "Against measurements of liquid metals on crystals with a gap, this method's works of separation did worse than predicting no change. They are those of ideal, clean faces, and can be many times the measured ones, above all on diamond, SiC and nitrides.", "warnings": ["Nothing tests how far the two crystals would react in time, or whether this interface could be grown. Other faces, endings or oxygen contents can give very different values."], "caution": "Some of these results are doubtful; see the notes after them.", "substrate": {"formula": "MgAs4", "space_group": "P4_12_12", "lattice_lengths_A": [5.401, 5.401, 15.846], "face": "(103)", "cells_in_the_ending": 1, "outer_planes_before_relaxing": "As₂, As₄ at 0.4 Å, MgAs₂ at 1.0 Å, Mg at 1.2 Å", "on_the_relaxed_bare_face": "each element's outermost atom lies at a depth of 0.0 Å for As and 1.2 Å for Mg", "hse06_gap_eV": 1.4, "r2scan_rvv10_gap_without_spin_orbit_coupling_eV": 1.08, "spin_orbit_coupling_included": true, "bare_ionisation_energy_eV": 5.39, "bare_electron_affinity_eV": 3.98}, "film": {"formula": "YMg", "space_group": "Pm-3m", "lattice_lengths_A": [3.802, 3.802, 3.802], "face": "(110)", "cells_in_the_ending": 1, "outer_planes_before_relaxing": "YMg, YMg at 2.7 Å", "on_the_relaxed_bare_face": "each element's outermost atom lies at a depth of 0.0 Å for Mg and 0.2 Å for Y", "note": "The lattice lengths are the unstrained crystal's, and the bare levels the strained film's.", "bare_work_function_eV": 3.77}, "fit": "6 cells of YMg(110) on 1 of MgAs₄(103), with [1-10] along [010], in 122.4 Å² and 180 atoms; the film is strained by +0.4% and −0.7% in the plane and +0.4% along its normal", "values": {"electron_barrier_eV": 0.56, "hole_barrier_eV": 0.84, "work_of_separation_J_per_m2": 2.14, "shortest_distance_across_A": 2.53, "interface_dipole_eV": -0.78}, "standard_errors": {}, "definitions": {"electron_barrier_eV": "The substrate's conduction edge less the Fermi level.", "hole_barrier_eV": "The Fermi level less the substrate's valence edge.", "work_of_separation_J_per_m2": "The energy to part the interface into two relaxed slabs, with the film still strained.", "shortest_distance_across_A": "The shortest distance between an atom of the substrate and one of the film.", "interface_dipole_eV": "How far joining raises the film's levels against the substrate's, from where a common vacuum level puts them."}, "search": ["the learned potential PET-MAD, with D3's dispersion, relaxed 32 placings of 2 pairs of endings, and has a work of separation of 2.15 J/m² for this one", "MgAs₄ ends, before relaxing and in one cell of its face, in As₂, As₄ at 0.4 Å, MgAs₂ at 1.0 Å, Mg at 1.2 Å", "YMg ends, before relaxing and in one cell of its face, in YMg, YMg at 2.7 Å"], "other_endings": [], "bonding": "shortest distance across 2.53 Å (Mg–As, the film's atom first); contacts within 1.17 times their covalent radii and 0.7 Å of both atoms' shortest: Mg–As 9.8 per nm² at 2.53–2.90 Å, Y–As 16.3 per nm² at 2.77–3.40 Å, Mg–Mg 0.8 per nm² at 2.98 Å, Y–Mg 4.1 per nm² at 3.22–3.42 Å", "structure": {"cell_A": [[5.401, 0.0, 0.0], [0.0, 22.662, 0.0], [0.0, 0.0, 48.0]], "symbols": "As As As As As As Mg As As Mg Mg As As Mg As As As As As As As As As As As As Mg As As Mg Mg As As Mg As As As As As As As As As As As As Mg As As Mg Mg As As Mg As As As As As As As As As As As As Mg As As Mg Mg As As Mg As As As As As As As As As As As As Mg As As Mg Mg As As Mg As As As As As As As As As As As As Mg As As Mg Mg As As Mg As As As As As As Y Mg Y Mg Y Mg Y Mg Y Mg Y Mg Y Mg Y Mg Y Mg Y Mg Y Mg Y Mg Y Mg Y Mg Y Mg Y Mg Y Mg Y Mg Y Mg Y Mg Y Mg Y Mg Y Mg Y Mg Y Mg Y Mg Y Mg Y Mg Y Mg Y Mg", "substrate_atoms": 120, "positions_from_the_learned_potential_A": [[2.78, 16.49, 7.0], [4.47, 14.96, 7.38], [3.08, 12.94, 7.28], [3.59, 18.64, 7.39], [4.81, 11.22, 7.42], [3.21, 22.64, 7.4], [3.62, 8.9, 8.23], [2.39, 2.16, 7.89], [2.87, 6.36, 7.91], [1.75, 20.59, 8.46], [4.15, 4.2, 8.87], [0.12, 18.44, 8.77], [5.04, 22.51, 9.03], [0.95, 15.83, 9.16], [0.53, 2.09, 9.37], [2.08, 13.37, 9.47], [1.11, 6.03, 9.47], [0.27, 11.73, 9.63], [1.66, 9.72, 9.83], [5.31, 8.08, 10.03], [2.68, 20.33, 10.88], [4.53, 18.8, 11.01], [3.06, 16.81, 11.08], [3.68, 22.51, 11.11], [4.82, 15.15, 11.25], [3.2, 3.82, 11.3], [3.72, 12.68, 11.54], [2.32, 6.04, 11.67], [2.82, 10.16, 11.9], [1.6, 1.76, 11.97], [4.33, 7.98, 12.53], [0.12, 22.25, 12.63], [5.04, 3.72, 12.86], [1.07, 19.72, 12.93], [0.54, 5.92, 13.29], [2.16, 17.25, 13.29], [0.95, 9.93, 13.39], [0.36, 15.63, 13.42], [1.75, 13.59, 13.51], [5.28, 12.08, 13.77], [2.58, 1.52, 14.52], [4.45, 0.01, 14.77], [3.06, 20.63, 14.87], [3.65, 3.67, 14.9], [4.86, 19.01, 15.0], [3.24, 7.68, 15.0], [3.77, 16.54, 15.36], [2.34, 9.88, 15.43], [2.82, 14.01, 15.66], [1.63, 5.62, 15.76], [4.33, 11.84, 16.31], [0.12, 3.45, 16.41], [5.04, 7.58, 16.63], [1.07, 0.92, 16.7], [0.54, 9.78, 17.06], [2.16, 21.11, 17.06], [0.95, 13.79, 17.17], [0.36, 19.49, 17.2], [1.75, 17.45, 17.29], [5.28, 15.94, 17.54], [2.58, 5.38, 18.3], [4.45, 3.87, 18.55], [3.06, 1.83, 18.64], [3.65, 7.53, 18.67], [4.86, 0.21, 18.78], [3.24, 11.54, 18.78], [3.77, 20.4, 19.14], [2.34, 13.74, 19.21], [2.82, 17.87, 19.43], [1.63, 9.48, 19.54], [4.33, 15.7, 20.08], [0.12, 7.31, 20.19], [5.04, 11.44, 20.41], [1.07, 4.78, 20.48], [0.54, 13.64, 20.84], [2.16, 2.31, 20.84], [0.95, 17.65, 20.94], [0.36, 0.68, 20.97], [1.75, 21.31, 21.07], [5.28, 19.8, 21.32], [2.58, 9.24, 22.07], [4.45, 7.73, 22.33], [3.06, 5.69, 22.42], [3.65, 11.39, 22.45], [4.86, 4.07, 22.55], [3.24, 15.4, 22.55], [3.77, 1.6, 22.91], [2.34, 17.6, 22.98], [2.82, 21.73, 23.21], [1.63, 13.34, 23.31], [4.27, 19.55, 23.85], [0.11, 11.27, 24.02], [5.01, 15.32, 24.22], [1.32, 8.88, 24.39], [0.48, 17.55, 24.54], [2.07, 6.21, 24.54], [1.0, 21.45, 24.78], [0.38, 4.49, 24.7], [1.87, 2.49, 24.75], [0.02, 0.98, 24.99], [2.55, 13.29, 26.02], [4.36, 11.62, 26.18], [3.09, 9.56, 26.66], [3.45, 15.54, 26.15], [4.72, 7.97, 25.8], [3.16, 19.11, 26.49], [3.73, 5.52, 26.38], [2.67, 21.49, 26.68], [3.12, 2.89, 26.87], [1.09, 17.61, 27.14], [4.93, 0.81, 27.5], [5.08, 15.49, 28.02], [5.02, 19.77, 27.93], [0.62, 12.95, 27.77], [1.53, 21.82, 28.9], [1.89, 11.24, 29.67], [1.38, 2.88, 28.52], [0.12, 8.13, 28.07], [2.11, 6.64, 28.44], [0.19, 5.02, 28.23], [4.15, 14.3, 40.83], [1.45, 16.19, 41.0], [1.45, 14.3, 38.32], [4.15, 16.19, 38.22], [4.15, 14.3, 35.59], [1.45, 16.19, 35.59], [1.49, 14.41, 33.14], [4.18, 16.11, 32.58], [3.26, 13.92, 29.55], [1.11, 16.1, 30.4], [4.15, 18.08, 40.83], [1.45, 19.97, 41.0], [1.45, 18.08, 38.32], [4.15, 19.96, 38.22], [4.15, 18.08, 35.59], [1.45, 19.96, 35.59], [1.47, 18.01, 32.96], [4.17, 19.79, 32.65], [3.91, 17.8, 29.57], [1.23, 19.53, 30.27], [4.15, 21.85, 40.83], [1.45, 1.08, 41.0], [1.45, 21.85, 38.32], [4.15, 1.08, 38.22], [4.15, 21.85, 35.59], [1.45, 1.08, 35.59], [1.44, 21.74, 32.95], [4.15, 1.08, 32.68], [4.12, 21.64, 30.03], [1.39, 1.15, 30.54], [4.15, 2.97, 40.83], [1.45, 4.86, 41.0], [1.45, 2.97, 38.32], [4.15, 4.86, 38.22], [4.15, 2.97, 35.59], [1.45, 4.86, 35.59], [1.46, 2.95, 33.09], [4.18, 4.77, 32.82], [4.11, 2.99, 29.9], [1.57, 4.84, 30.57], [4.15, 6.75, 40.83], [1.45, 8.63, 41.0], [1.45, 6.75, 38.32], [4.15, 8.63, 38.22], [4.15, 6.74, 35.59], [1.45, 8.63, 35.59], [1.49, 6.81, 33.06], [4.19, 8.8, 32.69], [4.32, 6.68, 30.27], [1.74, 8.61, 30.33], [4.15, 10.52, 40.83], [1.45, 12.41, 41.0], [1.45, 10.52, 38.32], [4.15, 12.41, 38.22], [4.15, 10.52, 35.59], [1.45, 12.41, 35.59], [1.47, 10.65, 32.73], [4.15, 12.46, 32.9], [4.51, 10.42, 29.33], [0.46, 13.05, 30.71]], "relaxed_positions_A": [[2.78, 16.49, 7.0], [4.47, 14.96, 7.38], [3.08, 12.94, 7.28], [3.59, 18.64, 7.39], [4.81, 11.22, 7.42], [3.21, 22.64, 7.4], [3.62, 8.9, 8.23], [2.39, 2.16, 7.89], [2.87, 6.36, 7.91], [1.75, 20.59, 8.46], [4.15, 4.2, 8.87], [0.12, 18.44, 8.77], [5.04, 22.51, 9.03], [0.95, 15.83, 9.16], [0.53, 2.09, 9.37], [2.08, 13.37, 9.47], [1.11, 6.03, 9.47], [0.27, 11.73, 9.63], [1.66, 9.72, 9.83], [5.31, 8.08, 10.03], [2.68, 20.33, 10.88], [4.53, 18.8, 11.01], [3.06, 16.81, 11.08], [3.68, 22.51, 11.11], [4.82, 15.15, 11.25], [3.2, 3.82, 11.3], [3.72, 12.68, 11.54], [2.32, 6.04, 11.67], [2.82, 10.16, 11.9], [1.6, 1.76, 11.97], [4.33, 7.98, 12.53], [0.12, 22.25, 12.63], [5.04, 3.72, 12.86], [1.07, 19.72, 12.93], [0.54, 5.92, 13.29], [2.16, 17.25, 13.29], [0.95, 9.93, 13.39], [0.36, 15.63, 13.42], [1.75, 13.59, 13.51], [5.28, 12.08, 13.77], [2.58, 1.52, 14.52], [4.45, 0.01, 14.77], [3.06, 20.63, 14.87], [3.65, 3.67, 14.9], [4.86, 19.01, 15.0], [3.24, 7.68, 15.0], [3.77, 16.54, 15.36], [2.34, 9.88, 15.43], [2.82, 14.01, 15.66], [1.63, 5.62, 15.76], [4.33, 11.84, 16.31], [0.12, 3.45, 16.41], [5.04, 7.58, 16.63], [1.07, 0.92, 16.7], [0.54, 9.78, 17.06], [2.16, 21.11, 17.06], [0.95, 13.79, 17.17], [0.36, 19.49, 17.2], [1.75, 17.45, 17.29], [5.28, 15.94, 17.54], [2.58, 5.38, 18.3], [4.45, 3.87, 18.55], [3.06, 1.83, 18.64], [3.65, 7.53, 18.67], [4.86, 0.21, 18.78], [3.24, 11.54, 18.78], [3.77, 20.4, 19.14], [2.34, 13.74, 19.21], [2.82, 17.87, 19.43], [1.63, 9.48, 19.54], [4.33, 15.7, 20.08], [0.12, 7.31, 20.19], [5.04, 11.44, 20.41], [1.07, 4.78, 20.48], [0.54, 13.64, 20.84], [2.16, 2.31, 20.84], [0.95, 17.65, 20.94], [0.36, 0.68, 20.97], [1.75, 21.31, 21.07], [5.28, 19.8, 21.32], [2.58, 9.24, 22.07], [4.45, 7.73, 22.33], [3.06, 5.69, 22.42], [3.65, 11.39, 22.45], [4.86, 4.07, 22.55], [3.24, 15.4, 22.55], [3.77, 1.6, 22.91], [2.34, 17.6, 22.98], [2.82, 21.73, 23.21], [1.63, 13.34, 23.31], [4.27, 19.55, 23.86], [0.09, 11.27, 24.03], [5.01, 15.35, 24.22], [1.3, 8.87, 24.4], [0.49, 17.56, 24.57], [2.09, 6.22, 24.56], [0.98, 21.46, 24.76], [0.38, 4.52, 24.71], [1.86, 2.52, 24.74], [0.01, 1.01, 25.01], [2.54, 13.31, 25.98], [4.33, 11.63, 26.17], [3.05, 9.57, 26.64], [3.47, 15.55, 26.15], [4.74, 7.98, 25.9], [3.18, 19.16, 26.5], [3.76, 5.52, 26.41], [2.61, 21.52, 26.68], [3.1, 2.9, 26.84], [1.13, 17.64, 27.18], [4.83, 0.73, 27.5], [5.1, 15.52, 28.05], [5.04, 19.75, 27.99], [0.63, 12.95, 27.78], [1.58, 21.76, 28.95], [1.9, 11.21, 29.66], [1.41, 2.82, 28.54], [0.1, 8.06, 28.19], [2.12, 6.6, 28.51], [0.22, 4.97, 28.29], [4.16, 14.28, 40.92], [1.46, 16.17, 41.09], [1.46, 14.28, 38.41], [4.16, 16.17, 38.32], [4.15, 14.28, 35.68], [1.45, 16.17, 35.68], [1.48, 14.41, 33.22], [4.16, 16.11, 32.66], [3.31, 13.92, 29.6], [1.16, 16.08, 30.49], [4.16, 18.06, 40.92], [1.46, 19.95, 41.09], [1.46, 18.06, 38.41], [4.16, 19.95, 38.32], [4.15, 18.06, 35.68], [1.45, 19.95, 35.68], [1.45, 18.02, 33.01], [4.16, 19.8, 32.76], [3.97, 17.79, 29.69], [1.28, 19.54, 30.33], [4.16, 21.84, 40.92], [1.46, 1.06, 41.09], [1.46, 21.84, 38.41], [4.16, 1.06, 38.32], [4.15, 21.84, 35.68], [1.45, 1.06, 35.68], [1.44, 21.74, 33.06], [4.14, 1.07, 32.77], [4.18, 21.62, 30.11], [1.4, 1.1, 30.58], [4.16, 2.95, 40.92], [1.46, 4.84, 41.09], [1.46, 2.95, 38.41], [4.16, 4.84, 38.32], [4.15, 2.95, 35.68], [1.45, 4.84, 35.68], [1.46, 2.93, 33.16], [4.19, 4.74, 32.92], [4.1, 2.93, 29.93], [1.59, 4.78, 30.62], [4.16, 6.73, 40.92], [1.46, 8.62, 41.09], [1.46, 6.73, 38.41], [4.16, 8.62, 38.32], [4.15, 6.73, 35.68], [1.45, 8.62, 35.68], [1.51, 6.8, 33.13], [4.22, 8.77, 32.78], [4.35, 6.61, 30.35], [1.79, 8.6, 30.34], [4.16, 10.51, 40.92], [1.46, 12.4, 41.09], [1.46, 10.51, 38.41], [4.16, 12.39, 38.32], [4.15, 10.51, 35.68], [1.45, 12.39, 35.68], [1.53, 10.67, 32.69], [4.19, 12.46, 32.97], [4.53, 10.42, 29.34], [0.51, 13.02, 30.76]], "largest_force_eV_per_A": 0.028}, "notes_on_the_results": {"warnings": ["The slab of MgAs₄ carries a field, by which its levels are put 0.32 eV lower at the interface than in its middle. The values are less sure for that.", "Alone, the slab of MgAs₄ has states deep in its gap, as a face that isn't fully reconstructed does. Its bare levels, the dipole and the work may therefore be far from a real surface's, and so may the line-up where the crystals hardly bond.", "The joined cell has rearranged, moving an atom of As in MgAs₄ by 1.7 Å and an atom of Mg in YMg by 1.2 Å, and another search could end elsewhere.", "The crystals have begun to react or mix, and the values include that. These atoms have lost at least half of their shortest bonds to their own crystal, and are bonded to the other: 1 As of MgAs₄ (from As to Mg)."]}, "run_times": ["structure search with the learned potential PET-MAD and D3 (180 atoms): 516 s on 16 vCPUs (AMD EPYC).", "r²SCAN+rVV10 potentials and edges of a bulk crystal in our DFT code (20 atoms): 9 s on 16 vCPUs (AMD EPYC).", "HSE06 band edges of a bulk crystal in our DFT code (20 atoms): 27 s on 16 vCPUs (AMD EPYC).", "r²SCAN+rVV10 relaxation of a slab in our DFT code, 3 runs (60 to 180 atoms): 167 to 1,567 s each on 16 vCPUs (AMD EPYC, Intel Xeon).", "r²SCAN+rVV10 single point of a slab in our DFT code, 3 runs (60 to 180 atoms): 151 to 646 s each on 16 vCPUs (AMD EPYC, Intel Xeon)."]}